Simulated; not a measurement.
{"formula": "Ru2Sb2O7", "space_group": "Fd-3m", "property": "Bader charges", "method": {"name": "r²SCAN, with Bader's analysis of the density", "program": "our DFT code", "known_error": "In our tests on over 100 crystals, our DFT code's and VASP's mean charges of an element differed by 0.01 e in the median, and by about 0.3 e at most, in perchlorates, where our DFT code's match a calculation with all the electrons."}, "notes": ["Sites are numbered by element in the order of the structure's list, and are given only where an element's atoms differ by 0.05 e or more.", "A Bader charge is not an oxidation state: in a salt it's usually smaller, and in an alloy it also counts how the atoms share the space.", "Our own script averages the atoms' charges, and gives any maximum of the density on a bond between two like atoms of a non-metal or metalloid to those atoms.", "The values leave out spin–orbit coupling."], "caution": "The crystal's structure or ground state is in some doubt; see the notes after the results.", "structure": {"origin_choice": 2, "cell": {"a": 10.075}, "sites": [["Ru", "16c", 0, 0, 0], ["Sb", "16d", 0.5, 0.5, 0.5], ["O", "8b", 0.375, 0.375, 0.375], ["O", "48f", 0.3368, 0.125, 0.125]], "relaxed_in": "r²SCAN", "starting_structure": "a guess, made by putting other elements into another crystal's structure, and relaxing or resizing it with learned potentials"}, "values": {"mean_charges_e": {"Ru": 1.7, "Sb": 2.1, "O": -1.09}, "charges_of_unlike_sites_e": {"O1": -1.31, "O2": -1.05}, "mean_basin_volumes_Å3": {"Ru": 11.4, "Sb": 14.0, "O": 11.0}}, "ground_state": {"method": "r²SCAN", "program": "our DFT code", "energy_above_hull_meV_per_atom": 147, "magnetic_order": "none"}, "notes_on_the_results": {"notes": ["The remaining notes are on the crystal's structure and ground state.", "In r²SCAN, a gap as narrow as this crystal's is often half the real one, or less."]}, "run_times": {"this_property": ["Our DFT code, r²SCAN single point with Bader charges (22 atoms, 6×6×6 k-mesh): 19 s on 4 vCPUs (AMD EPYC)."]}}